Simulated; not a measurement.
{"material": "amorphous Si₆₉Sr₃₁ oxynitride with 35% N", "family": "silicate, aluminate and oxynitride glasses", "design": {"Al": 0, "Mg": 0, "Sr": 31, "La": 0, "Y": 0, "Sc": 0, "Ta": 0, "Ti": 0, "nitrogen": 35}, "nominal_atomic_percent": {"Si": 28.3, "Sr": 12.71, "O": 38.34, "N": 20.65}, "method": "One small cell of this glass, which a learned potential quenched from the melt. r²SCAN in the DFT code relaxed the atoms without spin, in a cell whose volume the potential had set, and HSE06 was run on the result. A gap lies between a cell's highest filled and lowest empty levels at Γ, so tail and defect states count. The formation energy is from the elements' crystals and O₂ and N₂ molecules, with no correction. The quench is many orders of magnitude faster than any real melt's, and the glass has no hydrogen or pores, so a deposited film may be denser or lighter. This composition may crystallise, unmix or lose nitrogen when it is really melted.", "check_against_measurements": "None of these values has been checked against measurements.", "atoms_in_the_cell": {"N": 16, "O": 30, "Si": 22, "Sr": 10}, "shows_crystalline_order": false, "formation_energy_ev_per_atom": -2.35, "r2scan_gap_ev": 3.211, "hse06_gap_ev": 4.092, "relaxation": {"converged": true, "steps": 6, "energy_change_ev": -0.133, "largest_force_left_ev_per_angstrom": 0.037}, "structure_from_the_learned_potential": {"cubic_cell_side_angstrom": 10.323, "positions_angstrom": {"N": [[2.877, 5.7, 8.352], [5.723, 2.355, 7.402], [5.906, 2.847, 4.298], [4.839, 4.432, 1.926], [7.094, 1.776, 1.707], [0.47, 4.719, 3.593], [0.074, 0.651, 5.139], [5.701, 10.298, 3.602], [4.558, 2.877, 9.89], [8.173, 5.259, 2.643], [1.845, 8.167, 7.174], [8.76, 0.832, 0.011], [1.364, 5.473, 0.6], [5.849, 5.72, 4.309], [9.673, 3.465, 1.209], [8.506, 10.214, 3.506]], "O": [[9.303, 6.053, 5.599], [0.763, 7.383, 4.035], [4.428, 1.859, 2.213], [1.073, 2.856, 6.325], [3.009, 9.783, 2.871], [6.898, 9.344, 1.379], [6.116, 6.79, 1.861], [3.954, 6.551, 6.135], [1.966, 0.614, 7.182], [7.49, 4.054, 6.453], [7.409, 7.871, 3.637], [3.678, 9.809, 5.568], [6.245, 7.71, 6.184], [3.525, 4.266, 4.237], [0.283, 9.563, 9.121], [8.198, 9.595, 8.052], [10.031, 6.975, 8.559], [0.896, 3.313, 9.288], [9.111, 2.657, 3.731], [3.918, 6.55, 0.486], [9.818, 1.372, 7.812], [3.964, 9.584, 8.21], [2.332, 3.058, 1.292], [6.101, 0.668, 9.685], [7.708, 1.443, 5.638], [4.463, 7.938, 3.991], [6.327, 5.634, 9.936], [1.966, 7.834, 9.87], [1.497, 5.701, 5.954], [7.442, 3.037, 9.642]], "Si": [[8.905, 1.196, 4.482], [2.479, 6.222, 9.908], [0.327, 5.967, 4.742], [7.136, 9.409, 3.074], [0.596, 1.331, 6.58], [5.354, 5.74, 0.878], [8.376, 2.461, 0.614], [5.953, 2.328, 9.117], [5.046, 4.277, 3.747], [7.025, 6.311, 3.167], [7.196, 0.426, 0.601], [4.042, 3.07, 1.141], [6.699, 2.745, 5.982], [2.507, 6.537, 6.936], [5.888, 1.661, 3.004], [9.368, 4.108, 2.915], [4.15, 9.554, 3.974], [9.285, 0.175, 8.815], [2.872, 9.574, 7.041], [5.183, 7.046, 5.171], [0.847, 8.105, 8.66], [1.003, 3.827, 0.473]], "Sr": [[5.827, 5.413, 7.65], [8.775, 8.26, 6.009], [1.794, 2.683, 3.967], [4.047, 9.291, 0.305], [2.575, 6.088, 2.828], [9.782, 4.366, 7.354], [2.909, 3.056, 7.973], [8.778, 6.052, 0.333], [6.045, 10.099, 7.081], [0.563, 9.482, 3.103]]}}, "structure_relaxed_by_dft": {"cubic_cell_side_angstrom": 10.323, "positions_angstrom": {"N": [[2.884, 5.694, 8.335], [5.743, 2.404, 7.429], [5.934, 2.863, 4.315], [4.819, 4.441, 1.944], [7.111, 1.758, 1.73], [0.472, 4.731, 3.62], [0.067, 0.647, 5.163], [5.697, 10.308, 3.618], [4.549, 2.879, 9.923], [8.172, 5.236, 2.646], [1.838, 8.154, 7.18], [8.752, 0.807, 0.023], [1.378, 5.444, 0.585], [5.848, 5.737, 4.301], [9.702, 3.447, 1.249], [8.498, 10.197, 3.553]], "O": [[9.312, 6.147, 5.58], [0.775, 7.406, 3.991], [4.436, 1.865, 2.253], [1.073, 2.847, 6.368], [3.01, 9.792, 2.822], [6.882, 9.348, 1.385], [6.141, 6.761, 1.816], [3.947, 6.595, 6.099], [1.957, 0.591, 7.181], [7.504, 4.101, 6.43], [7.395, 7.866, 3.604], [3.638, 9.808, 5.528], [6.218, 7.796, 6.127], [3.542, 4.25, 4.288], [0.284, 9.538, 9.119], [8.183, 9.566, 8.076], [10.052, 6.937, 8.599], [0.911, 3.259, 9.312], [9.108, 2.661, 3.769], [3.921, 6.539, 0.469], [9.801, 1.329, 7.813], [3.967, 9.572, 8.166], [2.338, 3.043, 1.334], [6.094, 0.673, 9.702], [7.709, 1.449, 5.678], [4.452, 7.95, 3.94], [6.283, 5.587, 9.896], [1.979, 7.826, 9.871], [1.489, 5.721, 5.938], [7.451, 3.038, 9.705]], "Si": [[8.901, 1.195, 4.513], [2.484, 6.209, 9.896], [0.331, 6.016, 4.728], [7.127, 9.414, 3.085], [0.587, 1.326, 6.604], [5.342, 5.719, 0.863], [8.403, 2.439, 0.649], [5.953, 2.358, 9.147], [5.05, 4.289, 3.761], [7.023, 6.299, 3.147], [7.185, 0.425, 0.613], [4.036, 3.06, 1.174], [6.732, 2.772, 6.002], [2.511, 6.532, 6.917], [5.898, 1.676, 3.029], [9.378, 4.102, 2.945], [4.133, 9.558, 3.944], [9.281, 0.147, 8.817], [2.853, 9.559, 7.01], [5.175, 7.081, 5.134], [0.849, 8.082, 8.659], [1.022, 3.793, 0.482]], "Sr": [[5.768, 5.415, 7.612], [8.787, 8.362, 5.901], [1.796, 2.692, 4.026], [4.033, 9.298, 0.249], [2.574, 6.042, 2.805], [9.822, 4.443, 7.309], [2.918, 3.023, 7.991], [8.75, 5.951, 0.27], [6.054, 10.126, 7.097], [0.586, 9.499, 3.084]]}}, "run_times": ["a learned potential's quench at 7 K/ps in LAMMPS, 4 melts to a run, 4 runs (397 to 400 atoms): 4,275 to 4,662 s each on 4 vCPUs (AMD EPYC).", "a learned potential's quench of 6 small cells in LAMMPS (78 atoms): 188 s on 4 vCPUs (AMD EPYC).", "r²SCAN relaxation, 6 runs (78 atoms): 23 to 56 s each on 16 vCPUs (AMD EPYC).", "r²SCAN single point, 6 runs (78 atoms): 6 to 10 s each on 16 vCPUs (AMD EPYC).", "HSE06 single point, 6 runs (78 atoms): 14 to 22 s each on 16 vCPUs (AMD EPYC)."]}